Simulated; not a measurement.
{"property": "how strain changes a point defect's energies", "host": "anatase TiO2", "formula": "TiO2", "defect": "Ge on a site of Ti", "symbol": "Ge_Ti", "method": "Plane-wave PAW DFT, in a supercell of 162 sites with one k-point away from Γ, Gaussian smearing of 0.01 eV and no symmetry, at 0 K and without vibrations, dispersion or spin–orbit coupling. Each charge starts from its own lowest site, structure and spin, which a search of many sites, rebonded shapes and random moves had found in r²SCAN and HSE06, without strain. HSE06 relaxed the atoms to 0.005 eV/Å without strain, and to 0.01 at each strain of the series. DD-r²SCAN and r²SCAN each moved the atoms again, without strain. Each method has its own lattice and elastic constants, and its cutoff's middle is 510 eV in HSE06, 570 eV in DD-r²SCAN and 570 eV in r²SCAN. DD-r²SCAN is a dielectric-dependent global hybrid on r²SCAN, whose 16.6% of exact exchange is the inverse of r²SCAN's optical permittivity. Each relaxed cell was searched for lower electronic states, with an open shell's net spin held. A strained one starts from the unstrained structure and magnetic order, so another form may come lower under strain. Dipoles come from the stress less the perfect supercell's, averaged over the defect's own symmetry. Charged formation energies have Kumagai and Oba's correction, with r²SCAN's static permittivity and its slope in the strain. Their dipoles take the band edge's own slope, in place of the program's estimated offset.", "known_error": "Against measurements, and as a share of their mean size, HSE06 missed the volumes of 12 dopants in Si, Ge, GaAs and diamond by 20% on average, the pressure shifts of 16 levels in Si, Ge, GaAs and InP by 19%, and the traceless dipoles of 6 defects in Si and diamond by 26%, with every clear sign right. Most of those levels' shifts are largely the band's own. No other host was checked, and so no oxide or nitride.", "definitions": "Strain and stress are positive in tension. The conventional cell's a lies along x and its b in the plane of x and y, and tensors are listed as xx, yy, zz, yz, xz and xy. The elastic dipole is minus the formation energy's slope in the strain, with the atoms' chemical potentials fixed. The relaxation volume is that energy's slope in the pressure, where 1 Å³ is 6.24 meV/GPa. It's the crystal's change of volume at a fixed number of sites. An atom's listed neighbours are only its nearest, and may leave out bonds that are over about a tenth longer. A charged defect's values depend on where its electrons go, and have the Fermi level tied to the valence band's top unless they name the conduction band. Where a strain splits either edge, dipoles and slopes take its mean, while the series takes the highest valence state and the lowest conduction one. Under biaxial strain the crystal is a film on the named plane with a free face, and under uniaxial stress a bar along the named direction with free sides, both by linear elasticity. Slopes are for the printed orientation under each equivalent plane or direction. The series takes at each sign the one that lowers the energy most, as if the defect could turn. Each charge is oriented and turned by itself, so the difference of two charges' printed slopes needn't be a level's. The values hold only for the printed form and its copies under the host's symmetry. Any form on an unlike site or along an unlike bond wasn't strained, though it can lie close in energy and have slopes of the other sign.", "notes": ["This host's static permittivity grows quickly under tension, and its inverse is extrapolated linearly, so charged states' values there are less sure.", "All the methods share a supercell and k-point that needn't have the host's symmetry. Where an unpaired electron has nearly equal orbitals to choose from, that can pick one or turn the dipole."], "host_crystal": {"space_group": "I4_1/amd", "a_b_c_Å": {"HSE06": [3.759, 3.759, 9.586], "DD-r²SCAN": [3.758, 3.758, 9.541], "r²SCAN": [3.777, 3.777, 9.581]}, "volume_per_atom_Å3": {"HSE06": 11.29, "DD-r²SCAN": 11.23, "r²SCAN": 11.39}, "bulk_modulus_GPa": {"HSE06": 201, "DD-r²SCAN": 204, "r²SCAN": 189}, "elastic_constants_in_HSE06_GPa": {"C11": 371, "C12": 164, "C13": 159, "C33": 227, "C44": 53, "C66": 67}, "band_gap_eV": {"HSE06": 3.71, "DD-r²SCAN": 4.0, "r²SCAN": 2.52}, "gap_under_pressure_meV_per_GPa": {"HSE06": -1.3, "DD-r²SCAN": -1.5, "r²SCAN": -3.4}, "dipole_to_add_per_unit_charge_for_the_conduction_band_in_HSE06_eV": [3.4, 3.4, -2.6, 0.0, 0.0, 0.0]}, "states": [{"charge": 1, "net_spin_μB": 1, "structure_in_HSE06": {"point_group_within_0.04_Å": "m", "in_words": "One Ge has 6 O at 1.83 to 1.96 Å, and lies on a site of Ti, which in the perfect crystal has 6 neighbours at a mean 1.94 Å. The largest moments, in μB, are 0.81 on O.", "nearest_atoms_Å": ["Ge 0.00 0.00 0.00", "O 1.78 0.00 0.42", "O -0.16 1.84 -0.34", "O -0.16 -1.83 -0.34", "O -0.16 0.00 1.88", "O -0.02 0.00 -1.88", "O -1.95 0.00 0.21"]}, "Bader_charges_and_volumes_in_HSE06": "Ge +2.63 e and 6.0 Å³; the perfect host's O -1.23 e and 13.6 Å³; the perfect host's Ti +2.45 e and 6.8 Å³", "elastic_dipole_eV": {"HSE06": [-0.1, -3.0, 0.4, 0.0, -0.3, 0.0], "DD-r²SCAN": [-0.7, -3.8, -0.1, 0.0, -0.4, 0.0], "r²SCAN": [-2.0, -3.7, -0.3, 0.0, -0.2, 0.0]}, "relaxation_volume_Å3": {"HSE06": -0.3, "DD-r²SCAN": -0.7, "r²SCAN": -1.0}, "relaxation_volume_with_the_Fermi_level_at_the_conduction_band_Å3": {"HSE06": -0.5, "DD-r²SCAN": -1.0, "r²SCAN": -1.6}, "slopes_of_the_formation_energy": {"meV_per_%_of_biaxial_strain": {"(0 0 1)": {"HSE06": 36, "DD-r²SCAN": 43, "r²SCAN": 52}}, "meV_per_%_of_strain_under_uniaxial_stress": {"[1 0 0]": {"HSE06": -3, "DD-r²SCAN": -1, "r²SCAN": 11}, "[0 1 0]": {"HSE06": 32, "DD-r²SCAN": 36, "r²SCAN": 31}}}}, {"charge": 0, "net_spin_μB": 0, "structure_in_HSE06": {"point_group_within_0.1_Å": "-42m", "in_words": "One Ge has 6 O at 1.89 Å, and lies on a site of Ti, which in the perfect crystal has 6 neighbours at a mean 1.94 Å.", "nearest_atoms_Å": ["Ge 0.00 0.00 0.00", "O 0.00 0.00 1.89", "O 0.00 0.00 -1.89", "O -1.85 0.00 0.38", "O 0.00 1.85 -0.38", "O 1.86 0.00 0.38", "O 0.00 -1.85 -0.38"]}, "Bader_charges_and_volumes_in_HSE06": "Ge +2.63 e and 6.1 Å³", "elastic_dipole_eV": {"HSE06": [-3.5, -3.5, -2.4, 0.0, 0.0, 0.0], "DD-r²SCAN": [-4.3, -4.3, -2.9, 0.0, 0.0, 0.0], "r²SCAN": [-3.8, -3.8, -2.5, 0.0, 0.0, 0.0]}, "relaxation_volume_Å3": {"HSE06": -2.3, "DD-r²SCAN": -2.7, "r²SCAN": -2.5}, "slopes_of_the_formation_energy": {"meV_per_%_of_biaxial_strain": {"(0 0 1)": {"HSE06": 37, "DD-r²SCAN": 45, "r²SCAN": 40}}, "meV_per_%_of_strain_under_uniaxial_stress": {"[1 0 0], [0 1 0]": {"HSE06": 15, "DD-r²SCAN": 18, "r²SCAN": 16}}}}], "levels": [{"transition": "(+1/0)", "notes": ["In r²SCAN it lies outside the gap."], "above_the_valence_band_eV": {"HSE06": 0.61, "DD-r²SCAN": 0.81, "r²SCAN": -0.02}, "growth_of_its_distance_from_the_valence_band_meV_per_GPa": {"HSE06": -12, "DD-r²SCAN": -12, "r²SCAN": -9}, "growth_of_its_distance_from_the_conduction_band_meV_per_GPa": {"HSE06": 11, "DD-r²SCAN": 11, "r²SCAN": 6}}], "agreement_of_the_methods": "Each of the defect's volumes and slopes has 3 methods. Of the 10 that aren't close to zero, they differ on the sign of 1 (the uniaxial slope for the charge +1 on [1 0 0]), and their range is a median 29% of the largest size. They agree on the order of the charges' volumes.", "series_in_HSE06": {"hydrostatic_pressure": {"volume_change_%": [-1.5, 0.0, 1.5], "pressure_GPa": [3.09, 0.0, -2.93], "band_gap_eV": [3.703, 3.708, 3.711], "charge_+1": {"change_in_formation_energy_meV": [-7, 0, 3], "the_same_at_the_conduction_band_meV": [-12, 0, 7], "mean_distance_from_Ge_to_its_6_nearest_O_Å": [1.875, 1.883, 1.891]}, "charge_0": {"change_in_formation_energy_meV": [-44, 0, 41], "mean_distance_from_Ge_to_its_6_nearest_O_Å": [1.882, 1.89, 1.899]}, "(+1/0)_above_the_valence_band_eV": [0.577, 0.614, 0.652]}, "biaxial_strain_on_(0 0 1)": {"strain_%": [-2.0, -1.0, 0.0, 1.0, 2.0], "stress_GPa": [-6.25, -3.12, 0.0, 3.17, 6.36], "volume_change_per_unit_strain": 0.6, "band_gap_eV": [3.934, 3.819, 3.708, 3.61, 3.522], "rise_of_the_valence_top_beyond_its_mean_slope_meV": [-16, -7, 0, -5, -17], "charge_+1": {"change_in_formation_energy_meV": [-98, -45, 0, 29, 41], "the_same_at_the_conduction_band_meV": [128, 66, 0, -69, -145], "mean_distance_from_Ge_to_its_6_nearest_O_Å": [1.869, 1.876, 1.883, 1.89, 1.897]}, "charge_0": {"change_in_formation_energy_meV": [-81, -39, 0, 35, 63], "mean_distance_from_Ge_to_its_6_nearest_O_Å": [1.88, 1.885, 1.89, 1.896, 1.903]}, "(+1/0)_above_the_valence_band_eV": [0.632, 0.62, 0.614, 0.62, 0.636]}, "uniaxial_stress_along_[1 0 0]_unless_another_is_named": {"strain_%": [-1.0, 0.0, 1.0], "stress_GPa": [-2.52, 0.0, 2.47], "volume_change_per_unit_strain": 0.24, "band_gap_eV": [3.755, 3.708, 3.671], "rise_of_the_valence_top_beyond_its_mean_slope_meV": [-5, 0, -3], "charge_+1": {"direction": ["[0 1 0]", null, "[1 0 0]"], "change_in_formation_energy_meV": [-36, 0, -7], "the_same_at_the_conduction_band_meV": [11, 0, -44], "mean_distance_from_Ge_to_its_6_nearest_O_Å": [1.881, 1.883, 1.886]}, "charge_0": {"change_in_formation_energy_meV": [-15, 0, 14], "mean_distance_from_Ge_to_its_6_nearest_O_Å": [1.888, 1.89, 1.893]}, "(+1/0)_above_the_valence_band_eV": [0.635, 0.614, 0.635]}}, "run_times": ["HSE06 relaxation and search for lower states of the perfect supercell, in the DFT code (162 atoms): 39 s on one H200.", "HSE06 relaxation and search for lower states, in the DFT code, 2 runs (162 atoms): 35 to 39 s each on one H200.", "HSE06 relaxations and searches for lower states under strain of the perfect supercell, in the DFT code, 3 runs (162 atoms): 61 to 113 s each on one H200.", "HSE06 relaxations and searches for lower states under strain of the perfect supercell, in the DFT code (162 atoms): 71 s on one H100.", "HSE06 relaxations and searches for lower states under strain, in the DFT code, 2 runs (162 atoms): 243 to 253 s each on one H200.", "DD-r²SCAN relaxation and search for lower states of the perfect supercell, in the DFT code (162 atoms): 51 s on one H200.", "DD-r²SCAN relaxation and search for lower states, in the DFT code, 2 runs (162 atoms): 46 to 49 s each on one H200.", "r²SCAN relaxation and search for lower states of the perfect supercell, in the DFT code (162 atoms): 199 s on 8 vCPUs (AMD EPYC).", "r²SCAN relaxation and search for lower states, in the DFT code, 2 runs (162 atoms): 293 to 341 s each on 8 vCPUs (AMD EPYC)."]}